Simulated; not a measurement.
{"film": "amorphous In–Zn oxide (In:Zn = 1:1)", "defect": "an added N₂ molecule", "series": "N₂ molecules in amorphous In–Zn oxide (In:Zn = 1:1), from site to site", "method": "Plane-wave PAW DFT in our DFT code, at the one k-point (¼, ¼, ¼) and at the film's own fixed lattice. r²SCAN found the structures, with the middle of a smooth cutoff at 330 eV in the searches and then at 540 eV. HSE06, DD-PBE0 and HISS are single points at those structures, at 510 eV. DD-PBE0 has 1/ε∞ = 0.248 of exact exchange, by the film's calculated ε∞, and HISS is a double range-separated hybrid. An even number of electrons was relaxed without spin, and then tested for a lower magnetic state in r²SCAN, but not in the hybrids. \"HSE06, relaxed\" is no single point, but has each structure converged again in HSE06. At each charge DFT relaxed starting structures about the site. Where a first round of those gave a form of the wanted sort, with an even number of electrons, a learned potential proposed more. The lowest form of that sort was taken, which needn't be the lowest in the cell. Where hops were searched, it then settled, step by step, into any lower minimum that it reaches with its charge kept, either over less than 0.2 eV or, if that minimum is no hop away, by a way no higher than its lowest hop. The film wasn't annealed about it. Only whole, neutral N₂ was searched. The first starts lay within about 3.5 Å of the chosen O, and were followed wherever they relaxed to. No dispersion correction was added, which would lower a molecule's energy in the film. Its turning and rattling are treated as harmonic vibrations, which is crude in a wide void. A formation energy counts from the free molecule at rest. The edges are from a 2×2×2 mesh through Γ. Electrons that spread over more than a quarter of the atoms are the band's, and give no value. Atoms' charges and spins, lengths and harmonic wavenumbers are r²SCAN's, the last with all but the defect's own atoms held. A free energy adds the ideal gases, those atoms' modes and an O₂'s spin states, less the chosen O's three modes for each O of the film that those atoms include or replace, and no other change in the film's vibrations or edges. To see whether the glass itself had relaxed, each of r²SCAN's forms was undone and relaxed, which can miss a gain. A form one hop away wasn't, and may include one. It's the end of a hop that was recorded, and others may end lower. In, Ga and Zn count as bonded to O, F or N within 2.65, 2.35 and 2.5 Å, and to Cl within 0.35 more. Two anions are bonded within 2.1 Å, or 2.3 with Cl. A metal's count of O leaves out an added O₂. Its bond to O is broken or made if it passes that length by 0.15 Å on both sides. Coordinates are in Å from the middle of the defect's anions, or from the O that has most of a lone hole, as are a form's distances to the chosen site and to other forms. The film's change leaves out any atom that is added or taken out, with its bonds.", "film's_making": "The film is modelled by 7 cubic, periodic and stoichiometric cells of 162 atoms, with no surface and no hydrogen of their own. A learned potential cooled each from a melt, at 10 K/ps from 1,900 to 700 K, at no pressure. 5 more of this film's cells were dropped for beginning to crystallise. r²SCAN relaxed the cells to zero pressure, though a cube keeps a shear stress of about 1 GPa, and aged them: it put a vacancy (neutral, and +2) or a proton at each O, or a hydride beside each metal atom, relaxed, undid that and relaxed again, and kept any form that was over 0.04 eV lower with no O–O or metal–metal bond. A wider search can still find lower ones. A sputtered or ALD film isn't made so, and its structure may differ.", "known_errors": "At 30 sites of ten such defects in three compositions, r²SCAN's search was repeated with up to twice the starts and other random shakes. Of their 55 forms, 51 kept their energy within 0.05 eV. The other four differed by 0.3 to 0.5 eV (20 to 35% of r²SCAN's mean gap), two each way, so a search can miss a lower form. In cells four times as large, relaxed again in r²SCAN at the lower cutoff and with no new search, 55 formation energies moved by 0.13 eV, and 39 levels by 0.12 (root mean squares; both about 9% of that gap). Those of charged added O, of two holes and of two trapped electrons moved by up to 0.5. At the same structures, 16 r²SCAN levels differed in VASP by 0.04 eV, and 47 formation energies by 0.08 (root mean squares; 3 and 6% of that gap).", "lab_check": "No energy or level of this defect in an amorphous film was compared with a measurement, so those and their trends with composition are unchecked.", "cell": {"atoms": "In36 Zn36 O90", "side_Å": 12.79, "film's_density_g/cm³": 6.32}, "site": "cell 5, site 143, an O that was chosen beside its cell's widest void", "cell's_gap_eV": {"r²SCAN": 0.99, "HSE06": 2.07, "DD-PBE0": 2.74, "HISS": 2.95, "HSE06, relaxed": 2.12}, "charges": [{"charge": "0", "starting_structures": "27", "it_is": "an N₂ molecule", "bonds": ["N–N at 1.096 Å"], "its_anions": [{"atom": "N", "its_metals_(and_how_many_O_each_has)": "none", "Bader_charge_e": -0.07}, {"atom": "N", "its_metals_(and_how_many_O_each_has)": "Zn at 2.49 Å (5 O)", "Bader_charge_e": -0.04}], "from_the_chosen_site_Å": 2.21, "film's_change": {"furthest_move": "O by 0.59 Å", "move_over_0.5_Å": "1 O"}, "its_own_atoms'_wavenumbers_cm⁻¹": [2363, 252, 202, 191, 159, 140], "formation_energy_eV": {"r²SCAN": 0.75, "HSE06": 1.13, "DD-PBE0": 1.11, "HISS": 0.94, "HSE06, relaxed": 1.12}, "to_add_for_a_free_energy_eV": {"against": "1 bar of N₂", "100 °C": 0.6}}], "note_on_the_runs": "A run of rough relaxations has up to four, with the time of all and the steps of the longest.", "run_times": ["rough r²SCAN relaxations of a search, in our DFT code, 8 runs (162 to 164 atoms): 187 to 3,778 s each on 4 vCPUs (AMD EPYC, Intel Xeon).", "relaxations with a learned potential, and not DFT (164 atoms): 8 s on one shared H100.", "r²SCAN relaxation and single point, in our DFT code (164 atoms): 264 s on 8 vCPUs (AMD EPYC).", "single points in HSE06, DD-PBE0, HISS, with the search for lower states, in our DFT code (164 atoms): 39 s on one H100.", "HSE06 relaxation and single point, in our DFT code (164 atoms): 29 s on one H100.", "r²SCAN force constants by finite differences, in our DFT code, 2 runs (162 to 164 atoms): 273 to 343 s each on 8 vCPUs (AMD EPYC, Intel Xeon).", "the molecule N₂ in each method, with its modes, in our DFT code (2 atoms): 198 s on 8 vCPUs (Intel Xeon).", "rough r²SCAN relaxations of a search, in our DFT code (162 atoms): 44 s on 8 vCPUs (AMD EPYC).", "r²SCAN relaxation and single point, in our DFT code (162 atoms): 14 s on one H200.", "single points in HSE06, DD-PBE0, HISS, with the search for lower states, in our DFT code (162 atoms): 38 s on one H200.", "HSE06 relaxation and single point, in our DFT code (162 atoms): 26 s on one H200.", "single points in r²SCAN, HSE06, DD-PBE0, HISS, with the search for lower states, in our DFT code (162 atoms): 119 s on one H200.", "single points in HSE06, with the search for lower states, in our DFT code (162 atoms): 34 s on one H200."]}